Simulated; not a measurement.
{"formula": "RaLa2F8", "space_group": "C2/m", "property": "Bader charges", "method": {"name": "r²SCAN, with Bader's analysis of the density", "program": "our DFT code", "known_error": "In our tests on over 100 crystals, our DFT code's and VASP's mean charges of an element differed by 0.01 e in the median, and by about 0.3 e at most, in perchlorates, where our DFT code's match a calculation with all the electrons."}, "notes": ["A Bader charge is not an oxidation state: in a salt it's usually smaller, and in an alloy it also counts how the atoms share the space.", "Our own script averages the atoms' charges, and gives any maximum of the density on a bond between two like atoms of a non-metal or metalloid to those atoms.", "The values leave out spin–orbit coupling.", "The remaining notes are on the crystal's structure and ground state.", "Nearly all the compounds of Ra from which the hull is built are copies of like elements' compounds, so a missing competing phase is likelier than usual.", "The gap of a halide in r²SCAN is typically 25 to 35% too narrow, by our tests."], "values": {"mean_charges_e": {"Ra": 1.79, "La": 2.37, "F": -0.82}, "mean_basin_volumes_Å3": {"Ra": 27.1, "La": 17.6, "F": 14.9}}, "structure": {"cell": {"a": 7.394, "b": 11.145, "c": 4.479, "beta": 100.75}, "sites": [["Ra", "2a", 0, 0, 0], ["La", "4h", 0, 0.3238, 0.5], ["F", "4g", 0, 0.2504, 0], ["F", "4i", 0.3831, 0, 0.2129], ["F", "8j", 0.1856, 0.1379, 0.5626]], "relaxed_in": "r²SCAN", "starting_structure": "a guess, made by putting other elements into another crystal's structure, with its cell estimated from like compounds, by learned potentials and a fit to DFT's volumes"}, "ground_state": {"method": "r²SCAN", "program": "our DFT code", "energy_above_hull_meV_per_atom": 13, "magnetic_order": "none"}, "run_times": {"this_property": ["Our DFT code, r²SCAN single point with Bader charges (11 atoms, 224 k-points): 29 s on 4 vCPUs (Intel Xeon)."]}}